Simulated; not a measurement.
{"series": "Adsorption of Ru(dmbd)(CO)3 on Si(100)", "what_changes": "how the surface is ended", "about": "These values are gathered from the members' own records, and the series may have further members that aren't given here. A pair of members is compared in the methods that have both. The methods disagree on it if two put it in opposite orders, each by more than any stated margin, and it's otherwise too close to tell if one is within that margin. Signs are counted likewise. A percentage is null where the mean size is within the margin. Agreement between methods doesn't show that they're right.", "quantities": [{"quantity": "adsorption energy, in eV", "methods_and_checks": ["Plane-wave PAW DFT, with one adsorbate in a periodic slab's cell. A learned potential proposed the poses, r²SCAN+rVV10 relaxed the best, and the other functionals took its lowest structure, which they relaxed again on metals and left as it was elsewhere, so another form may be lower in them. Each value is for the lowest structure found in which the adsorbate stays whole, counted from the clean slab and the free adsorbate, and is negative for binding. A member that reacted in every start, or in effect in its lowest structure, is missing. Reactions weren't searched for and no barrier was calculated, so a member with no remark on a lower product may be only metastable too. Members can also differ in their cell, as each one's coverage shows, and unlike surfaces in their slab's thickness and in how fully they're ended."], "members": [{"member": "Si(100)-(2×1), with one Cl on each dimer atom", "note": "0.8 per nm²; no bond to the surface; its class is unchecked against measurements", "r²SCAN+rVV10": -0.53, "rev-vdW-DF2": -0.47, "RPBE-D3": -0.47, "HSE06-D3": -0.56, "ωB97M-V": -0.58}, {"member": "Si(100)-(2×1), with one H on each dimer atom", "note": "0.8 per nm²; no bond to the surface; its class is unchecked against measurements", "r²SCAN+rVV10": -0.55, "rev-vdW-DF2": -0.52, "RPBE-D3": -0.5, "HSE06-D3": -0.68, "ωB97M-V": -0.68}, {"member": "Si(100)-(2×1), with one OH and one H on each dimer, and every OH on the same side of the row", "note": "0.8 per nm²; hydrogen-bonded; counted from a metastable form of the clean slab; its class is unchecked against measurements", "r²SCAN+rVV10": -0.7, "rev-vdW-DF2": -0.63, "RPBE-D3": -0.6, "HSE06-D3": -0.73, "ωB97M-V": -0.73}], "agreement": {"margin": 0.05, "all methods": {"on_each_member's_sign": {"agree": 3, "disagree": 0}, "on_each_pair's_order": {"agree": 1, "disagree": 0, "too_close_to_tell": 2}}, "rev-vdW-DF2 against r²SCAN+rVV10": {"on_each_member's_sign": {"agree": 3, "disagree": 0}, "on_each_pair's_order": {"agree": 2, "disagree": 0, "too_close_to_tell": 1}, "mean_difference": 0.0533, "mean_absolute_difference_as_percent_of_the_mean_size": 9.0, "mean_absolute_difference_in_changes_between_members_as_percent_of_their_mean_size": 23.5}, "RPBE-D3 against r²SCAN+rVV10": {"on_each_member's_sign": {"agree": 3, "disagree": 0}, "on_each_pair's_order": {"agree": 2, "disagree": 0, "too_close_to_tell": 1}, "mean_difference": 0.07, "mean_absolute_difference_as_percent_of_the_mean_size": 11.8, "mean_absolute_difference_in_changes_between_members_as_percent_of_their_mean_size": 29.4}, "HSE06-D3 against r²SCAN+rVV10": {"on_each_member's_sign": {"agree": 3, "disagree": 0}, "on_each_pair's_order": {"agree": 1, "disagree": 0, "too_close_to_tell": 2}, "mean_difference": -0.0633, "mean_absolute_difference_as_percent_of_the_mean_size": 10.7, "mean_absolute_difference_in_changes_between_members_as_percent_of_their_mean_size": 58.8}, "ωB97M-V against r²SCAN+rVV10": {"on_each_member's_sign": {"agree": 3, "disagree": 0}, "on_each_pair's_order": {"agree": 1, "disagree": 0, "too_close_to_tell": 2}, "mean_difference": -0.07, "mean_absolute_difference_as_percent_of_the_mean_size": 11.8, "mean_absolute_difference_in_changes_between_members_as_percent_of_their_mean_size": 58.8}}}]}